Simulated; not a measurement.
{"film": "amorphous In–Ga–Zn oxide (In:Ga:Zn = 4:2:3)", "defect": "an added N₂ molecule", "method": "Plane-wave PAW DFT in our DFT code, at the one k-point (¼, ¼, ¼) and at the film's own fixed lattice. r²SCAN found the structures, with the middle of a smooth cutoff at 330 eV in the searches and then at 540 eV. HSE06, DD-PBE0 and HISS are single points at those structures, at 510 eV. DD-PBE0 has 1/ε∞ = 0.267 of exact exchange, by the film's calculated ε∞, and HISS is a double range-separated hybrid. An even number of electrons was relaxed without spin, and then tested for a lower magnetic state in r²SCAN, but not in the hybrids. \"HSE06, relaxed\" is no single point, but has each structure converged again in HSE06. At each charge DFT relaxed starting structures about the site. Where a first round of those gave a form of the wanted sort, with an even number of electrons, a learned potential proposed more. The lowest form of that sort was taken, which needn't be the lowest in the cell. Where hops were searched, it then settled, step by step, into any lower minimum that it reaches with its charge kept, either over less than 0.2 eV or, if that minimum is no hop away, by a way no higher than its lowest hop. The film wasn't annealed about it. Only whole, neutral N₂ was searched. The first starts lay within about 3.5 Å of the chosen O, and were followed wherever they relaxed to. No dispersion correction was added, which would lower a molecule's energy in the film. Its turning and rattling are treated as harmonic vibrations, which is crude in a wide void. A formation energy counts from the free molecule at rest. A site that has no such form, as one that traps nothing, has no value. Two sites that lead to one form count once. Each quantity is over the sites that have it in all the methods shown, if there are at least four, and a method that lacks over a fifth of its sites isn't shown. Any groups are by the metals about the defect's anion, or for a level or a filling about the O that was taken out.", "film's_making": "The film is modelled by 6 cubic, periodic and stoichiometric cells of 168 atoms, with no surface and no hydrogen of their own. A learned potential cooled each from a melt, at 10 K/ps from 1,900 to 700 K, at no pressure. 2 more of this film's cells were dropped for beginning to crystallise. r²SCAN relaxed the cells to zero pressure, though a cube keeps a shear stress of about 1 GPa, and aged them: it put a vacancy (neutral, and +2) or a proton at each O, or a hydride beside each metal atom, relaxed, undid that and relaxed again, and kept any form that was over 0.04 eV lower with no O–O or metal–metal bond. A wider search can still find lower ones. A sputtered or ALD film isn't made so, and its structure may differ.", "known_errors": {"levels": "At 30 sites of ten such defects in three compositions, r²SCAN's search was repeated with up to twice the starts and other random shakes. Of their 55 forms, 51 kept their energy within 0.05 eV. The other four differed by 0.3 to 0.5 eV (20 to 35% of r²SCAN's mean gap), two each way, so a search can miss a lower form. In cells four times as large, relaxed again in r²SCAN at the lower cutoff and with no new search, 55 formation energies moved by 0.13 eV, and 39 levels by 0.12 (root mean squares; both about 9% of that gap). Those of charged added O, of two holes and of two trapped electrons moved by up to 0.5. At the same structures, 16 r²SCAN levels differed in VASP by 0.04 eV, and 47 formation energies by 0.08 (root mean squares; 3 and 6% of that gap)."}, "lab_check": {"levels": "No energy or level of this defect in an amorphous film was compared with a measurement, so those and their trends with composition are unchecked."}, "density_g/cm³": 6.04, "sites": "6 in 6 cells, each an O that was chosen beside its cell's widest void", "of_which_had_their_hops_searched,_and_so_could_settle_lower": 6, "mean_gap_eV": {"r²SCAN": 1.12, "HSE06": 2.21, "DD-PBE0": 3.07, "HISS": 3.14, "HSE06, relaxed": 2.27}, "the formation energy at charge 0, in eV": {"sites": 6, "mean": {"r²SCAN": 1.3, "HSE06": 1.72, "DD-PBE0": 1.69, "HISS": 1.6, "HSE06, relaxed": 1.71}, "standard_deviation": {"r²SCAN": 0.38, "HSE06": 0.4, "DD-PBE0": 0.4, "HISS": 0.4, "HSE06, relaxed": 0.39}, "least": {"r²SCAN": 0.87, "HSE06": 1.27, "DD-PBE0": 1.26, "HISS": 1.18, "HSE06, relaxed": 1.27}, "most": {"r²SCAN": 1.92, "HSE06": 2.37, "DD-PBE0": 2.34, "HISS": 2.27, "HSE06, relaxed": 2.35}}}